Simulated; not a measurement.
{"formula": "RaAc2F8", "space_group": "C2/m", "property": "electric field gradients and quadrupole couplings", "method": {"name": "r²SCAN", "program": "dft", "known_error": "In our tests on 74 crystals, 83 quadrupole couplings of various elements lay typically 10% from the measured ones, and within 25% four times in five, though small ones can be far off."}, "notes": ["The gradients are for atoms at rest. Vzz is the tensor's principal value of largest size. A site's number counts its element's sites in the structure's order.", "We haven't compared a gradient at Ra and Ac with measurement, so the known error doesn't cover it.", "The values leave out spin–orbit coupling.", "The remaining notes are on the crystal's structure and ground state.", "Nearly all the compounds of Ra from which the hull is built are copies of like elements' compounds, so a missing competing phase is likelier than usual.", "The gap of a halide in r²SCAN is typically 25 to 35% too narrow, by our tests."], "caution": "Some of these results are doubtful; see the notes after them.", "structure": {"cell": {"a": 7.603, "b": 11.447, "c": 4.569, "beta": 101.77}, "sites": [["Ra", "2a", 0, 0, 0], ["Ac", "4h", 0, 0.3233, 0.5], ["F", "4g", 0, 0.243, 0], ["F", "4i", 0.3754, 0, 0.2032], ["F", "8j", 0.1852, 0.1363, 0.5641]], "relaxed_in": "r²SCAN", "starting_structure": "a guess, made by putting other elements into another crystal's structure, with its cell estimated from like compounds, by learned potentials and a fit to DFT's volumes"}, "values": {"sites": {"Ra": {"Vzz_1e21_V_per_m2": 14.9, "asymmetry": 0.19}, "Ac": {"Vzz_1e21_V_per_m2": 21.6, "asymmetry": 0.32, "Vzz_axis": "at 51° to its shortest bond (to F)"}, "F1": {"Vzz_1e21_V_per_m2": 0.98, "asymmetry": 0.93}, "F2": {"Vzz_1e21_V_per_m2": -2.47, "asymmetry": 0.15}, "F3": {"Vzz_1e21_V_per_m2": 0.55, "asymmetry": 0.98}}}, "ground_state": {"method": "r²SCAN", "program": "dft", "energy_above_hull_meV_per_atom": 52, "magnetic_order": "none"}, "notes_on_the_results": {"notes": ["Where the asymmetry is near 1, Vzz's sign and axis say little."]}, "run_times": {"this_property": ["r²SCAN single point with electric field gradients (11 atoms, 200 k-points): 36 s on 4 vCPUs (Intel Xeon)."]}}